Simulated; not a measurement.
{"formula": "SrIrF6", "space_group": "P-1", "property": "orbital make-up of the electronic states", "method": {"name": "r²SCAN, with Löwdin's projections of the states", "program": "our DFT code", "known_error": "In our tests on 61 crystals, our DFT code and VASP agreed within 0.05 eV on a centre and 1 point on a share nine times in ten, but another choice of orbitals often changes a share by 10 to 60% of itself, and typically moves a centre by 0.1 eV, or by 0.3 for an early metal's d and 0.7 for a metal's p."}, "notes": ["Our DFT code projects the states on free atoms' orbitals, made orthogonal by Löwdin's method, and our own script averages over energy, so counts and shares are approximate.", "A shell's centre is the mean energy of the middle 80% of its filled states, over all its element's atoms, and its marks are the means around their 10% and 90% points. Its count includes its share of the bonds, so a formally empty shell has one too.", "What a shell has below the lowest energy that is counted, as in the 2s bands of N, O and F, is left out, so its count can be short.", "Energies are from the valence-band top, and states are counted down to −12 eV. A shell may have gaps between its marks, so its centre is a mean and needn't be a level. Weight in a distant band can pull a mark far out, and the centre too.", "The shares of the highest filled and the lowest empty state are means over any states that are degenerate with them. Those within 0.3 eV can differ, since a flatter band nearby can outweigh that state.", "The rest of the states lies in shells that aren't named, such as most elements' outer s, or in no orbital, as between the atoms. Most metals' empty p shells aren't projected on, so their neighbours' counts and shares take in part of that weight.", "The empty d shell of Sr is projected on for the shares, and not for the counts.", "The d shell of Sr is wide enough to take in part of the neighbours' states, so its weight in the filled states can be too high.", "These states are calculated without spin–orbit coupling, which would split Ir 5d.", "The remaining notes are on the crystal's structure and ground state.", "With spin–orbit coupling a gap in r²SCAN is usually too narrow, so it needn't be nearer the real one than the gap without.", "The magnetic orders were compared without spin–orbit coupling, which is strong on Ir, and can change which is lowest.", "r²SCAN can choose the wrong magnetic order, or give one to a crystal that really has none."], "caution": "The crystal's structure or ground state is in some doubt; see the notes after the results.", "values": {"filled_shells": {"Ir 5d": {"electrons_per_atom": 6.4, "centre_eV": -3.2, "lower_mark_eV": -7.1, "upper_mark_eV": -0.1}, "F 2p": {"electrons_per_atom": 5.6, "centre_eV": -4.5, "lower_mark_eV": -6.7, "upper_mark_eV": -2.7}}, "shares_within_0.3_eV_of_the_valence_band_top_percent": {"Ir 5d": 67, "F 2p": 31, "Sr 4d": 1, "the rest": 1}, "shares_within_0.3_eV_of_the_conduction_band_bottom_percent": {"Ir 5d": 72, "F 2p": 26, "Sr 4d": 1, "the rest": 1}, "shares_of_the_highest_filled_state_percent": {"Ir 5d": 65, "F 2p": 34, "the rest": 1}, "shares_of_the_lowest_empty_state_percent": {"Ir 5d": 72, "F 2p": 26, "Sr 4d": 1, "the rest": 1}, "other_spins_edge_below_the_valence_band_top_eV": 0.25, "other_spins_edge_above_the_conduction_band_bottom_eV": 2.6, "top_and_bottom_have_opposite_spins": false}, "structure": {"cell": {"a": 4.599, "b": 4.791, "c": 4.821, "alpha": 97.49, "beta": 97.37, "gamma": 97.99}, "sites": [["Sr", "1a", 0, 0, 0], ["Ir", "1h", 0.5, 0.5, 0.5], ["F", "2i", 0.1553, 0.5602, 0.2567], ["F", "2i", 0.2589, 0.1587, 0.5621], ["F", "2i", 0.4436, 0.75, 0.8434]], "relaxed_in": "r²SCAN", "starting_structure": "a guess, made by putting other elements into another crystal's structure, and relaxing or resizing it with learned potentials"}, "ground_state": {"method": "r²SCAN", "program": "our DFT code", "energy_above_hull_meV_per_atom": 0, "magnetic_order": "ferromagnetic", "kind_of_order_is_decided_in_this_method": false}, "notes_on_the_results": {"notes": ["The remaining notes are on the crystal's structure and ground state.", "The crystal's relaxation began in space group R-3 with 8 atoms in the primitive cell, and didn't keep that symmetry.", "The magnetic order is undecided, since the lowest states are too close to rank with confidence.", "Without a U, the gap in r²SCAN of a compound with moments on an open d shell can be several times too narrow."]}, "run_times": {"this_property": ["Our DFT code, r²SCAN single point with density of states, 2 runs (8 atoms, 252 k-points, 12×12×12 k-mesh for the density of states, spin-polarised): 42 to 48 s each on 16 vCPUs (AMD EPYC).", "Of these, the runs added for the analysis of the shells (methods run: r²SCAN) used 11 vCPU-minutes.", "Of these, the runs added for the analysis of the band edges (methods run: r²SCAN) used 13 vCPU-minutes.", "A calculation may also rest on runs that weren't added for it."]}}